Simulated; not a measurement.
{"formula": "RaGa2Br8", "space_group": "C2/m", "property": "effective masses", "method": {"name": "r²SCAN+rVV10 without spin–orbit coupling or phonons, as the bare bands' conductivity masses, averaged over each edge's carriers at 300 K", "program": "The DFT code and BoltzTraP2 26.3.1", "known_error": "In our tests against HSE06 with spin–orbit coupling, r²SCAN's mean masses were 8% off for the electrons of 12 semiconductors and 13% off for the holes of nine, which were mostly too light."}, "notes": ["A carrier's mass is the harmonic mean over directions.", "The distance to the next band is the least at one k-point, among the states within 0.1 eV of the edge.", "Spin–orbit coupling on its heavy atoms can change the masses markedly.", "The remaining notes are on the crystal's structure and ground state.", "Nearly all the compounds of Ra from which the hull is built are copies of like elements' compounds, so a missing competing phase is likelier than usual.", "The gap of a halide in r²SCAN+rVV10 is typically 25 to 35% too narrow, by our tests."], "caution": "The crystal's structure or ground state is in some doubt; see the notes after the results.", "structure": {"cell": {"a": 13.42, "b": 7.266, "c": 8.239, "beta": 109.62}, "sites": [["Ra", "2a", 0, 0, 0], ["Ga", "4i", 0.2019, 0, 0.6895], ["Br", "4i", 0.1804, 0, 0.3953], ["Br", "4i", 0.3852, 0, 0.8267], ["Br", "8j", 0.122, 0.2538, 0.7684]], "relaxed_in": "r²SCAN+rVV10", "starting_structure": "a guess, made by putting other elements into another crystal's structure, with its cell estimated from like compounds, by learned potentials and a fit to DFT's volumes"}, "values": {"electron_mass_mₑ": 0.39, "electron_masses_by_direction_mₑ": {"at 7° from the normal to the bc plane": 0.32, "along b": 0.4, "at 7° from c": 0.49}, "electron_density_of_states_mass_mₑ": 0.39, "effective_density_of_conduction_states_at_300_K_per_cm3": 6.1e+18, "conduction_bottom_at": "Γ", "distance_to_the_next_conduction_band_eV": 0.56, "hole_mass_mₑ": 1.8, "hole_masses_by_direction_mₑ": {"along b": 0.78, "at 7° from [10−1]": 4.2, "at 22° from [101]": 9.5}, "hole_density_of_states_mass_mₑ": 3.0, "effective_density_of_valence_states_at_300_K_per_cm3": 1.3e+20, "valence_top_at": "Γ", "distance_to_the_next_valence_band_eV": 0.05}, "ground_state": {"method": "r²SCAN+rVV10", "program": "dft", "energy_above_hull_meV_per_atom": 0, "magnetic_order": "none"}, "notes_on_the_results": {"notes": ["The remaining notes are on the crystal's structure and ground state.", "The crystal's relaxation moved far from the starting structure."]}, "run_times": {"this_property": ["r²SCAN+rVV10 single point with band energies, 6 runs (11 atoms, 30 k-points): from 15 s (bands at 46 k-points) to 65 s (bands at 320 k-points) on 16 vCPUs (Intel Xeon), summing to 3.8 min.", "r²SCAN+rVV10 single point with band energies (11 atoms, 30 k-points, bands at 1 k-point): 34 s on 4 vCPUs (Intel Xeon).", "BoltzTraP2, band interpolation and Boltzmann transport (11 atoms, 9 bands, 622 irreducible k-points): 18 s on 4 vCPUs (AMD EPYC).", "Together these used 64 vCPU-minutes."]}}